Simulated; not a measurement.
{"formula": "Ba2CrH7", "space_group": "C2/c", "property": "altermagnetism and spin splitting", "method": {"name": "r²SCAN", "program": "dft", "known_error": "Its classing of a given order agreed with a second analysis for all 137 antiferromagnets in our tests, so it is as sure as the calculated order and structure."}, "notes": ["The remaining notes are on the crystal's structure and ground state.", "r²SCAN can choose the wrong magnetic order, or give one to a crystal that really has none."], "caution": "Some of these results are doubtful; see the notes after them.", "structure": {"cell": {"a": 14.396, "b": 10.292, "c": 8.572, "beta": 114.04}, "sites": [["Ba", "8f", 0.0945, 0.1663, 0.025], ["Ba", "8f", 0.1435, 0.4279, 0.475], ["Cr", "8f", 0.1738, 0.1466, 0.7002], ["H", "8f", 0.0551, 0.399, 0.1266], ["H", "8f", 0.0825, 0.0476, 0.718], ["H", "8f", 0.1029, 0.151, 0.4809], ["H", "8f", 0.1024, 0.2788, 0.7216], ["H", "8f", 0.2375, 0.0088, 0.6866], ["H", "8f", 0.2368, 0.2548, 0.3259], ["H", "8f", 0.2459, 0.1447, 0.9166]], "relaxed_in": "r²SCAN", "starting_structure": "a guess, made by putting other elements into another crystal's structure, and relaxing or resizing it with learned potentials"}, "values": {"is_altermagnet": false, "largest_spin_moment_within_a_sphere_μB": 2.09, "best_other_order_less_best_altermagnet_meV_per_magnetic_atom": -0.4}, "ground_state": {"method": "r²SCAN", "program": "dft", "energy_above_hull_meV_per_atom": 0, "magnetic_order": "antiferromagnetic"}, "notes_on_the_results": {"notes": ["In the calculated order, spins are parallel out to 5.24 Å, and opposed in all of the Cr–Cr pairs at 5.41 Å and in none at 5.52 Å. The real crystal's pattern can be another.", "It isn't an altermagnet, since a translation takes one spin's atoms to the other's, which makes the two spins' bands the same at every k-point. Of the orders that were searched, the best altermagnet lies within 0.5 meV per Cr of it, which is too close to rank. That compares the best order of each sort on the structure and k-points of the search's rougher runs, and so leaves out what each gains by relaxing.", "The remaining notes are on the crystal's structure and ground state.", "Without a U, the gap in r²SCAN of a compound with moments on an open d shell can be several times too narrow."]}}